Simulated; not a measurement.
{"series": "The ideal strength of wurtzite AlN in tension along [0 0 0 1], by its share of Ga on Al sites", "what_changes": "the guest's share, in an ordered cell", "about": "These values are gathered from the members' own records, and the series may have further members that aren't given here. A pair of members is compared in the methods that have both. The methods disagree on it if two put it in opposite orders, each by more than any stated margin, and it's otherwise too close to tell if one is within that margin. Signs are counted likewise. A percentage is null where the mean size is within the margin. Agreement between methods doesn't show that they're right.", "quantities": [{"quantity": "the peak stress, in GPa", "methods_and_checks": ["The ideal strength is the first peak of the true stress against the engineering strain, along a path that keeps the cell's periodicity and the symmetry that the load leaves. It is an upper bound for a crystal with no defects, and real ones usually fail far below it. But where a guest's first peak comes at under 65% of the strain of the pure host's, its path is followed on, and a clearly higher peak is given in its place, unless the cell keeps a strain of over 5% along the load, or a change in energy of over 0.2 eV, once it's unloaded from there. Each functional followed its own path in VASP 6.6.1 (a patched build), but any value of HSE06's is an estimate from a single point. Earlier instabilities were tested only in the pure host. Values of this sort haven't been checked against measurements."], "members": [{"member": "1 of 8 Al sites", "r2SCAN": 41.4, "PBEsol": 39.8, "RPBE": 33.9, "HSE06": 41.4}, {"member": "1 of 6 Al sites", "r2SCAN": 41.0, "PBEsol": 39.5, "RPBE": 33.6, "HSE06": 41.0}, {"member": "1 of 4 Al sites", "r2SCAN": 40.4, "PBEsol": 38.9, "RPBE": 32.7, "HSE06": 40.6}, {"member": "1 of 2 Al sites", "r2SCAN": 38.0, "PBEsol": 37.0, "RPBE": 30.4, "HSE06": 38.3}], "agreement": {"margin": 0.2, "all methods": {"on_each_member's_sign": {"agree": 4, "disagree": 0}, "on_each_pair's_order": {"agree": 6, "disagree": 0}}, "PBEsol against r2SCAN": {"on_each_member's_sign": {"agree": 4, "disagree": 0}, "on_each_pair's_order": {"agree": 6, "disagree": 0}, "mean_difference": -1.4, "mean_absolute_difference_as_percent_of_the_mean_size": 3.5, "mean_absolute_difference_in_changes_between_members_as_percent_of_their_mean_size": 16.7}, "RPBE against r2SCAN": {"on_each_member's_sign": {"agree": 4, "disagree": 0}, "on_each_pair's_order": {"agree": 6, "disagree": 0}, "mean_difference": -7.55, "mean_absolute_difference_as_percent_of_the_mean_size": 18.8, "mean_absolute_difference_in_changes_between_members_as_percent_of_their_mean_size": 9.3}, "HSE06 against r2SCAN": {"on_each_member's_sign": {"agree": 4, "disagree": 0}, "on_each_pair's_order": {"agree": 6, "disagree": 0}, "mean_difference": 0.125, "mean_absolute_difference_as_percent_of_the_mean_size": 0.3, "mean_absolute_difference_in_changes_between_members_as_percent_of_their_mean_size": 10.2}}}, {"quantity": "the peak stress's change from the pure host's, in per cent", "methods_and_checks": ["The ideal strength is the first peak of the true stress against the engineering strain, along a path that keeps the cell's periodicity and the symmetry that the load leaves. It is an upper bound for a crystal with no defects, and real ones usually fail far below it. But where a guest's first peak comes at under 65% of the strain of the pure host's, its path is followed on, and a clearly higher peak is given in its place, unless the cell keeps a strain of over 5% along the load, or a change in energy of over 0.2 eV, once it's unloaded from there. Each functional followed its own path in VASP 6.6.1 (a patched build), but any value of HSE06's is an estimate from a single point. Earlier instabilities were tested only in the pure host. Values of this sort haven't been checked against measurements."], "members": [{"member": "1 of 8 Al sites", "r2SCAN": -3.0, "PBEsol": -3.1, "RPBE": -4.7}, {"member": "1 of 6 Al sites", "r2SCAN": -4.1, "PBEsol": -3.8, "RPBE": -5.4}, {"member": "1 of 4 Al sites", "r2SCAN": -5.5, "PBEsol": -5.2, "RPBE": -7.8}, {"member": "1 of 2 Al sites", "r2SCAN": -11.0, "PBEsol": -9.9, "RPBE": -14.5}], "agreement": {"margin": 2.0, "all methods": {"on_each_member's_sign": {"agree": 4, "disagree": 0}, "on_each_pair's_order": {"agree": 4, "disagree": 0, "too_close_to_tell": 2}}, "PBEsol against r2SCAN": {"on_each_member's_sign": {"agree": 4, "disagree": 0}, "on_each_pair's_order": {"agree": 4, "disagree": 0, "too_close_to_tell": 2}, "mean_difference": 0.4, "mean_absolute_difference_as_percent_of_the_mean_size": 7.6, "mean_absolute_difference_in_changes_between_members_as_percent_of_their_mean_size": 14.2}, "RPBE against r2SCAN": {"on_each_member's_sign": {"agree": 4, "disagree": 0}, "on_each_pair's_order": {"agree": 4, "disagree": 0, "too_close_to_tell": 2}, "mean_difference": -2.2, "mean_absolute_difference_as_percent_of_the_mean_size": 37.3, "mean_absolute_difference_in_changes_between_members_as_percent_of_their_mean_size": 28.3}}}]}